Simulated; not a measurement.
{"material": "amorphous Si₅₉Sr₂₈Al₁₃ oxynitride with 21% N", "family": "silicate, aluminate and oxynitride glasses", "design": {"Al": 13, "Mg": 0, "Sr": 28, "La": 0, "Y": 0, "Sc": 0, "Ta": 0, "Ti": 0, "nitrogen": 21}, "nominal_atomic_percent": {"Si": 23.62, "Sr": 11.21, "Al": 5.21, "O": 47.37, "N": 12.59}, "method": "One small cell of this glass, which a learned potential quenched from the melt. r²SCAN in the DFT code relaxed the atoms without spin, in a cell whose volume the potential had set, and HSE06 was run on the result. A gap lies between a cell's highest filled and lowest empty levels at Γ, so tail and defect states count. The formation energy is from the elements' crystals and O₂ and N₂ molecules, with no correction. The quench is many orders of magnitude faster than any real melt's, and the glass has no hydrogen or pores, so a deposited film may be denser or lighter. This composition may crystallise, unmix or lose nitrogen when it is really melted.", "check_against_measurements": "None of these values has been checked against measurements.", "atoms_in_the_cell": {"Al": 4, "N": 10, "O": 38, "Si": 19, "Sr": 9}, "shows_crystalline_order": false, "formation_energy_ev_per_atom": -2.655, "r2scan_gap_ev": 3.054, "hse06_gap_ev": 3.929, "relaxation": {"converged": true, "steps": 7, "energy_change_ev": -0.144, "largest_force_left_ev_per_angstrom": 0.039}, "structure_from_the_learned_potential": {"cubic_cell_side_angstrom": 10.43, "positions_angstrom": {"Al": [[10.073, 2.017, 4.808], [5.133, 4.97, 0.047], [1.452, 0.135, 0.222], [7.647, 2.239, 2.557]], "N": [[3.965, 10.105, 3.55], [5.497, 5.599, 6.441], [1.69, 9.507, 1.743], [4.976, 0.582, 5.633], [5.62, 6.161, 3.732], [1.751, 1.456, 7.21], [3.092, 6.347, 5.097], [8.111, 4.82, 7.707], [9.088, 0.531, 8.79], [3.591, 7.538, 2.515]], "O": [[3.84, 3.725, 0.405], [6.973, 3.873, 2.691], [6.341, 1.181, 3.175], [0.285, 9.607, 6.888], [9.211, 2.335, 3.329], [2.683, 1.276, 9.925], [9.265, 8.251, 8.445], [6.626, 4.257, 9.994], [7.762, 4.948, 5.039], [9.028, 1.649, 6.232], [2.296, 3.57, 8.615], [9.468, 8.775, 2.406], [9.001, 3.068, 9.506], [4.99, 8.236, 5.446], [9.119, 5.48, 10.214], [2.629, 9.47, 5.962], [7.882, 1.547, 0.857], [2.173, 5.01, 2.939], [5.565, 6.364, 0.963], [4.003, 2.436, 3.732], [0.997, 9.467, 9.384], [0.158, 1.348, 0.474], [6.754, 8.004, 8.864], [6.266, 8.425, 2.285], [6.756, 1.524, 7.623], [0.804, 0.678, 4.766], [0.831, 6.114, 8.636], [4.28, 2.195, 7.869], [4.16, 9.696, 0.834], [0.555, 3.508, 5.116], [7.811, 9.687, 6.804], [3.76, 5.715, 9.47], [1.328, 4.765, 0.285], [4.913, 10.213, 8.317], [1.064, 7.331, 3.399], [0.323, 7.157, 0.827], [8.162, 6.245, 2.853], [7.791, 7.184, 6.424]], "Si": [[1.414, 0.204, 6.185], [4.792, 6.542, 5.259], [8.182, 0.804, 7.316], [5.24, 0.948, 7.282], [4.088, 9.574, 5.18], [4.895, 1.123, 3.932], [7.077, 5.248, 3.554], [0.525, 8.287, 2.1], [10.152, 9.637, 8.445], [9.133, 1.588, 10.216], [3.352, 9.24, 2.161], [0.29, 5.959, 10.129], [5.273, 7.171, 2.371], [7.784, 8.241, 7.678], [2.723, 1.953, 8.428], [2.727, 4.53, 9.868], [2.556, 6.489, 3.473], [8.082, 4.456, 9.309], [7.188, 5.546, 6.521]], "Sr": [[5.354, 1.172, 0.014], [1.278, 7.31, 6.576], [10.116, 4.924, 3.353], [8.008, 7.602, 0.707], [3.296, 3.749, 5.647], [10.384, 3.64, 7.447], [2.208, 2.759, 2.145], [4.454, 8.149, 9.402], [7.722, 8.647, 4.117]]}}, "structure_relaxed_by_dft": {"cubic_cell_side_angstrom": 10.43, "positions_angstrom": {"Al": [[10.052, 2.052, 4.789], [5.149, 4.945, 0.109], [1.45, 0.134, 0.199], [7.652, 2.245, 2.541]], "N": [[3.963, 10.147, 3.513], [5.429, 5.66, 6.525], [1.721, 9.496, 1.702], [4.958, 0.591, 5.627], [5.576, 6.123, 3.77], [1.778, 1.503, 7.184], [3.042, 6.361, 5.108], [8.066, 4.824, 7.746], [9.066, 0.527, 8.767], [3.587, 7.542, 2.524]], "O": [[3.847, 3.698, 0.476], [7.036, 3.896, 2.679], [6.365, 1.202, 3.187], [0.283, 9.686, 6.833], [9.228, 2.335, 3.288], [2.693, 1.255, 9.922], [9.332, 8.244, 8.336], [6.641, 4.228, 10.057], [7.636, 4.865, 5.1], [9.006, 1.626, 6.202], [2.326, 3.565, 8.644], [9.48, 8.816, 2.355], [9.015, 3.066, 9.525], [4.953, 8.253, 5.413], [9.131, 5.473, 10.23], [2.607, 9.503, 5.906], [7.869, 1.535, 0.841], [2.171, 5.009, 2.954], [5.575, 6.361, 0.998], [4.065, 2.494, 3.783], [0.986, 9.491, 9.345], [0.137, 1.315, 0.456], [6.848, 7.996, 8.893], [6.269, 8.394, 2.353], [6.738, 1.513, 7.598], [0.838, 0.77, 4.736], [0.794, 6.1, 8.586], [4.31, 2.164, 7.914], [4.218, 9.661, 0.8], [0.492, 3.561, 5.12], [7.787, 9.67, 6.793], [3.789, 5.681, 9.517], [1.344, 4.793, 0.279], [4.915, 10.155, 8.285], [1.047, 7.335, 3.364], [0.335, 7.185, 0.772], [8.155, 6.272, 2.981], [7.764, 7.156, 6.414]], "Si": [[1.431, 0.266, 6.143], [4.749, 6.559, 5.288], [8.158, 0.789, 7.286], [5.232, 0.911, 7.28], [4.076, 9.596, 5.14], [4.922, 1.142, 3.936], [7.054, 5.238, 3.601], [0.531, 8.307, 2.071], [10.159, 9.657, 8.395], [9.122, 1.574, 10.204], [3.385, 9.241, 2.124], [0.293, 5.97, 10.1], [5.266, 7.146, 2.416], [7.813, 8.219, 7.658], [2.737, 1.949, 8.434], [2.755, 4.501, 9.913], [2.535, 6.498, 3.471], [8.077, 4.441, 9.335], [7.123, 5.524, 6.557]], "Sr": [[5.367, 1.143, 10.406], [1.213, 7.356, 6.567], [10.086, 4.869, 3.24], [7.985, 7.58, 0.774], [3.338, 3.801, 5.704], [10.371, 3.624, 7.443], [2.271, 2.747, 2.277], [4.524, 8.073, 9.347], [7.752, 8.618, 4.142]]}}, "run_times": ["a learned potential's quench at 7 K/ps in LAMMPS, 4 melts to a run, 4 runs (400 to 402 atoms): 3,430 to 4,405 s each on 4 vCPUs (AMD EPYC).", "a learned potential's quench of 6 small cells in LAMMPS (80 atoms): 447 s on 4 vCPUs (AMD EPYC).", "r²SCAN relaxation, 6 runs (80 atoms): 27 to 94 s each on 16 vCPUs (AMD EPYC, Intel Xeon).", "r²SCAN single point, 6 runs (80 atoms): 9 to 18 s each on 16 vCPUs (AMD EPYC, Intel Xeon).", "HSE06 single point, 6 runs (80 atoms): 18 to 21 s each on 16 vCPUs (AMD EPYC, Intel Xeon)."]}